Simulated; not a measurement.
{"series": "Single impacts of Ar at 50 eV on Mo(110), with half a layer of O in threefold hollows (2×1), at 75° from the normal", "what_changes": "the aim, and with it the azimuth", "about": "These values are gathered from the members' own records, and the series may have further members that aren't given here. A pair of members is compared in the methods that have both. The methods disagree on it if two put it in opposite orders, each by more than any stated margin, and it's otherwise too close to tell if one is within that margin. Signs are counted likewise. A percentage is null where the mean size is within the margin. Agreement between methods doesn't show that they're right.", "quantities": [{"quantity": "the share of its energy that the projectile takes away, in %", "methods_and_checks": ["Each value is from one trajectory of a neutral atom into a slab at rest, by Born–Oppenheimer dynamics in VASP in the functional that is named. It hasn't been checked against measurements. The periodic cells are small, which can change what leaves and the damage. Such cells were tested against much larger ones with Ar, on a learned potential. Where either cell lost an atom off its top, both lost as many in about 70%. The counts of broken bonds differed by 28% of their mean. Bonds are judged by distance."], "members": [{"member": "point 1 of an evenly scattered sequence", "note": "In r²SCAN: The Ar is reflected, and keeps 38.74 eV (77.5% of its energy). Nothing else leaves within 226 fs. Once relaxed, atoms of the slab that have moved by over 1 Å: 1 O (it began 1.1 Å above the host's top). The furthest move is 2.53 Å. Bonds between its remaining atoms that are broken: 2 Mo–O. New ones: 2 Mo–O (2.05 to 2.06 Å).", "r²SCAN": 77.5}, {"member": "point 2 of an evenly scattered sequence", "note": "In r²SCAN: The Ar is reflected, and keeps 43.69 eV (87.4% of its energy). Nothing else leaves within 217 fs. Once relaxed, atoms of the slab that have moved by over 1 Å: 1 O (it began 1.1 Å above the host's top). The furthest move is 2.53 Å. Bonds between its remaining atoms that are broken: 2 Mo–O. New ones: 2 Mo–O (2.05 to 2.06 Å).", "r²SCAN": 87.4}]}, {"quantity": "the projectile's greatest depth beneath the host's highest atom, in Å", "methods_and_checks": ["Each value is from one trajectory of a neutral atom into a slab at rest, by Born–Oppenheimer dynamics in VASP in the functional that is named. It hasn't been checked against measurements."], "members": [{"member": "point 1 of an evenly scattered sequence", "r²SCAN": -2.36}, {"member": "point 2 of an evenly scattered sequence", "r²SCAN": -2.49}]}, {"quantity": "the greatest kinetic energy of any of the slab's atoms, in eV", "methods_and_checks": ["Each value is from one trajectory of a neutral atom into a slab at rest, by Born–Oppenheimer dynamics in VASP in the functional that is named. It hasn't been checked against measurements."], "members": [{"member": "point 1 of an evenly scattered sequence", "r²SCAN": 4.33}, {"member": "point 2 of an evenly scattered sequence", "r²SCAN": 1.88}]}, {"quantity": "the potential energy at the step with the greatest force on the projectile, in eV", "methods_and_checks": ["Single points in VASP on structures from one r²SCAN trajectory for each member, counted from the slab at rest and the projectile far away. All the methods share those structures, and what an impact leaves is partly chance, so their agreement doesn't make a jump between members a trend. No such energy has been checked against a measurement."], "members": [{"member": "point 1 of an evenly scattered sequence", "r²SCAN": 7.35, "r²SCAN+rVV10": 7.16, "PBEsol": 6.79, "RPBE": 7.74}, {"member": "point 2 of an evenly scattered sequence", "r²SCAN": 4.99, "r²SCAN+rVV10": 4.8, "PBEsol": 4.56, "RPBE": 5.43}], "agreement": {"margin": 0.2, "all methods": {"on_each_member's_sign": {"agree": 2, "disagree": 0}, "on_each_pair's_order": {"agree": 1, "disagree": 0}}, "r²SCAN+rVV10 against r²SCAN": {"on_each_member's_sign": {"agree": 2, "disagree": 0}, "on_each_pair's_order": {"agree": 1, "disagree": 0}, "mean_difference": -0.19, "mean_absolute_difference_as_percent_of_the_mean_size": 3.1, "mean_absolute_difference_in_changes_between_members_as_percent_of_their_mean_size": 0.0}, "PBEsol against r²SCAN": {"on_each_member's_sign": {"agree": 2, "disagree": 0}, "on_each_pair's_order": {"agree": 1, "disagree": 0}, "mean_difference": -0.495, "mean_absolute_difference_as_percent_of_the_mean_size": 8.0, "mean_absolute_difference_in_changes_between_members_as_percent_of_their_mean_size": 5.5}, "RPBE against r²SCAN": {"on_each_member's_sign": {"agree": 2, "disagree": 0}, "on_each_pair's_order": {"agree": 1, "disagree": 0}, "mean_difference": 0.415, "mean_absolute_difference_as_percent_of_the_mean_size": 6.7, "mean_absolute_difference_in_changes_between_members_as_percent_of_their_mean_size": 2.1}}}, {"quantity": "the lasting energy of the relaxed slab and of all that left it, in eV", "methods_and_checks": ["Single points in VASP on structures from one r²SCAN trajectory for each member, counted from the slab at rest and the projectile far away. All the methods share those structures, and what an impact leaves is partly chance, so their agreement doesn't make a jump between members a trend. No such energy has been checked against a measurement. The periodic cells are small, which can change what leaves and the damage. Such cells were tested against much larger ones with Ar, on a learned potential. Where either cell lost an atom off its top, both lost as many in about 70%. The counts of broken bonds differed by 28% of their mean. Bonds are judged by distance."], "members": [{"member": "point 1 of an evenly scattered sequence", "note": "One k-point couples the damage to its periodic images, so each method's value includes +0.17 eV, by which a shifted 2×2 mesh changes r²SCAN's on the same structures.", "r²SCAN": 0.43, "r²SCAN+rVV10": 0.43, "PBEsol": 0.34, "RPBE": 0.36}, {"member": "point 2 of an evenly scattered sequence", "note": "One k-point couples the damage to its periodic images, so each method's value includes +0.17 eV, by which a shifted 2×2 mesh changes r²SCAN's on the same structures.", "r²SCAN": 0.43, "r²SCAN+rVV10": 0.43, "PBEsol": 0.34, "RPBE": 0.37}], "agreement": {"margin": 0.3, "all methods": {"on_each_member's_sign": {"agree": 2, "disagree": 0}, "on_each_pair's_order": {"agree": 0, "disagree": 0, "too_close_to_tell": 1}}, "r²SCAN+rVV10 against r²SCAN": {"on_each_member's_sign": {"agree": 2, "disagree": 0}, "on_each_pair's_order": {"agree": 0, "disagree": 0, "too_close_to_tell": 1}, "mean_difference": 0.0, "mean_absolute_difference_as_percent_of_the_mean_size": 0.0, "mean_absolute_difference_in_changes_between_members_as_percent_of_their_mean_size": null}, "PBEsol against r²SCAN": {"on_each_member's_sign": {"agree": 2, "disagree": 0}, "on_each_pair's_order": {"agree": 0, "disagree": 0, "too_close_to_tell": 1}, "mean_difference": -0.09, "mean_absolute_difference_as_percent_of_the_mean_size": 20.9, "mean_absolute_difference_in_changes_between_members_as_percent_of_their_mean_size": null}, "RPBE against r²SCAN": {"on_each_member's_sign": {"agree": 2, "disagree": 0}, "on_each_pair's_order": {"agree": 0, "disagree": 0, "too_close_to_tell": 1}, "mean_difference": -0.065, "mean_absolute_difference_as_percent_of_the_mean_size": 15.1, "mean_absolute_difference_in_changes_between_members_as_percent_of_their_mean_size": null}}}]}